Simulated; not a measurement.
{"formula": "YAlH6", "space_group": "R-3m", "property": "band gap", "method": {"name": "HSE06, without phonons or spin–orbit coupling, but for the values that name the coupling", "program": "dft", "known_error": "In our tests on 150 semiconductors to which it gave 1 to 4 eV, HSE06 missed the measured gap by 0.3 eV on average, and was up to about 1 eV too narrow in ionic ones."}, "notes": ["HSE06's band edges were sought on its k-mesh, at points where the ground state's bands lie at or near their edges, and where its own levels pointed to a narrower gap. So a place that symmetry doesn't fix is usually taken from those bands, and is only rough.", "Coordinates of k are in the reciprocal axes of the conventional cell."], "values": {"band_gap_eV": 3.07, "gap_type": "indirect", "valence_top_at": "near k = (0.13, 0, 0.53)", "conduction_bottom_at": "Γ", "least_direct_gap_eV": 3.77, "least_direct_gap_at": "near k = (0.4, 0.4, 0)", "band_gap_with_spin_orbit_eV": 3.07}, "structure": {"cell": {"a": 6.248, "c": 5.988}, "sites": [["Y", "3a", 0, 0, 0], ["Al", "3b", 0, 0, 0.5], ["H", "18h", 0.1215, 0.8785, 0.6819]], "relaxed_in": "r²SCAN", "starting_structure": "a guess, made by putting other elements into another crystal's structure, and relaxing or resizing it with learned potentials"}, "ground_state": {"method": "r²SCAN", "program": "dft", "energy_above_hull_meV_per_atom": 36, "band_gap_eV": 2.57, "magnetic_order": "none"}, "notes_on_the_results": {"notes": ["Spin–orbit coupling doesn't change the gap in r²SCAN on this structure, and so is taken not to change HSE06's."]}, "run_times": {"this_property": ["HSE06 single point with band energies (8 atoms, 175 k-points, bands at 5 k-points): 12 s on 16 vCPUs (Intel Xeon).", "r²SCAN+SOC single point with band energies (8 atoms, 160 k-points, with a search for the band edges over many further k-points): 4 s on 16 vCPUs (Intel Xeon).", "Together these used 4.3 vCPU-minutes.", "Of these, the runs added for a study of the band edges with spin–orbit coupling (methods run: r²SCAN+SOC) used 64 vCPU-seconds.", "A calculation may also rest on runs that weren't added for it."]}}